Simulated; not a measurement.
{"title": "Mo dissolved in NbB₂", "series": ["Guests in NbB₂, between the sites", "Guests in NbB₂, on the Nb site", "Mo in conducting borides, oxides and phosphides, between the sites", "Mo in conducting borides, oxides and phosphides, on a metal's site"], "method": "Plane-wave PAW DFT in our DFT code, in a neutral periodic cell of the ideal crystal, of fixed size, at 0 K, with no zero-point energy or spin–orbit coupling. The learned potentials PET-MAD-S 1.6 and PET-OMat-S 1.0 proposed starting structures, and give none of the values. r²SCAN relaxed them with quicker settings: a 2×2×2 k-mesh, a smearing of 0.2 eV, coarser grids, larger cores for a host's late metals, and plane waves that fade out around 390 eV. r²SCAN's energies are single points at those structures, on a 6×6×5 mesh (interpolated from a coarser one) with that cutoff at 450 eV and a search for lower electronic and magnetic states, and are extrapolated from a smearing of 0.1 eV to none. PBEsol, RPBE and optB86b-vdW gave single points on the coarse mesh, with spin only where r²SCAN has moments and with those structures stretched to each one's own lattice, and take r²SCAN's correction for the mesh.", "definitions": "A solution energy is that of putting one guest atom in the crystal, and is positive where that costs energy. The guest comes from body-centred cubic Mo. A removed host atom joins its own pure element (body-centred cubic Nb; α-rhombohedral B), so energies for different sites aren't for one equilibrium. A relaxation volume is by how much the defect would swell the crystal at a fixed shape (which the bulk modulus also assumes), from the cell's pressure. The strain energy is roughly what that swelling would take off the solution energy, and hasn't been taken off.", "known_errors": "These solution energies haven't been checked against measurements. In tests, a final mesh 1.6 times as dense moved 9 solution energies by 0.03 eV on average (0.9% of their size, and 0.06 eV at most). Cells of twice the size moved 15 solution energies by 0.05 eV on average (1.4% of their size, and 0.19 eV at most). VASP in our DFT code's place moved 9 solution energies by 0.01 eV on average (0.3% of their size, and 0.03 eV at most).", "host": {"name": "NbB₂", "structure": "AlB₂ type", "space_group": "P6/mmm (191)", "r²SCAN lattice constants, Å": [3.102, 3.102, 3.324], "r²SCAN bulk modulus, GPa": 297, "supercell": "192 sites, at least 12.41 Å from their images", "formation energy, eV per atom": {"r²SCAN": -0.75, "PBEsol": -0.79, "RPBE": -0.71, "optB86b-vdW": -0.74}, "r²SCAN mean Bader charges, e": {"Nb": 1.42, "B": -0.71}}, "sites": {"on the Nb site": {"solution energy, eV": {"against pure Nb": {"r²SCAN": 1.49, "PBEsol": 1.39, "RPBE": 1.36, "optB86b-vdW": 1.39}}, "agreement": "r²SCAN, PBEsol, RPBE and optB86b-vdW put it from 1.36 to 1.49 eV, a spread of 9% of r²SCAN's value.", "in r²SCAN": {"guest's nearest atoms' distances, Å": {"B": [2.42, 2.42, 2.42, 2.42, 2.43, 2.43, 2.45, 2.45, 2.45, 2.45, 2.45, 2.45], "Nb": [3.1, 3.1, 3.1, 3.1, 3.1, 3.1]}, "guest's Bader charge, e": 0.96, "guest's Bader volume, Å³": 12.2, "guest's moment, μB": 0.0, "relaxation volume, Å³": -1.5, "those distances in the perfect crystal, Å": {"B": [2.44, 2.44, 2.44, 2.44, 2.44, 2.44, 2.44, 2.44, 2.44, 2.44, 2.44, 2.44], "Nb": [3.1, 3.1, 3.1, 3.1, 3.1, 3.1]}, "guest's distance from the site, Å": 0.02, "largest move of a host atom, Å": 0.02, "strain energy of the fixed cell, eV": 0.0, "atoms around the guest (x y z from it, Å)": "B 1.54 -0.89 1.64; B -1.54 -0.89 1.64; B -1.54 0.89 1.64; B 0.00 -1.78 1.64; B 1.54 0.89 1.64; B 0.00 1.78 1.64; B 0.00 1.78 -1.68; B -1.54 -0.89 -1.68; B 0.00 -1.78 -1.68; B -1.54 0.89 -1.68; B 1.54 -0.89 -1.68; B 1.54 0.89 -1.68; Nb -1.55 -2.68 -0.02; Nb -1.55 2.68 -0.02; Nb 3.10 0.00 -0.02; Nb -3.10 0.00 -0.02; Nb 1.55 -2.68 -0.02; Nb 1.55 2.68 -0.02; Nb 0.00 0.00 3.31; Nb 0.00 0.00 -3.36"}}, "added, as an interstitial": {"solution energy, eV": {"r²SCAN": 9.65, "PBEsol": 9.88, "RPBE": 9.31, "optB86b-vdW": 9.5}, "agreement": "r²SCAN, PBEsol, RPBE and optB86b-vdW put it from 9.31 to 9.88 eV, a spread of 6% of r²SCAN's value.", "in r²SCAN": {"form": "The guest is on a site of B, 0.05 Å from its centre. Empty or shared site: B (1.7 Å from the guest). An atom of B (2.1 Å from the guest) lies off the sites, 1.56 Å from an atom of B. An atom of B (2.1 Å from the guest) lies off the sites, 1.56 Å from an atom of B.", "guest's nearest atoms' distances, Å": {"B": [2.02, 2.02, 2.05, 2.05]}, "guest's moment, μB": 0.0, "relaxation volume, Å³": 26.7, "atoms around the guest (x y z from it, Å)": "B -1.72 1.07 0.00; B 1.72 1.07 0.00; B 0.00 -1.90 0.78; B 0.00 -1.90 -0.78; Nb 0.00 1.92 1.82; Nb 0.00 1.92 -1.82; Nb -1.64 -0.86 -1.91; Nb -1.64 -0.86 1.91; Nb 1.64 -0.86 -1.91; Nb 1.64 -0.86 1.91; B -1.44 -2.62 0.00; B 1.45 -2.62 0.00; B -3.11 0.06 0.00; B 3.12 0.06 0.00; B -1.57 2.79 0.00; B 1.58 2.79 0.00; B 0.00 0.06 -3.39; B 0.00 0.06 3.39; B -3.04 -1.72 0.00; B 3.04 -1.72 0.00", "strain energy of the fixed cell, eV": 0.37}}}, "notes_on_the_results": {"doubts": ["In r²SCAN this ideal crystal would gain by forming vacancies at any chemical potentials, so a real one probably differs from it, and nothing is given for an equilibrium."]}, "run_times": ["r²SCAN relaxation of the perfect supercell, in our DFT code (192 atoms): 84 s on 16 vCPUs (AMD EPYC).", "r²SCAN single points at the full cutoff, on the fine mesh with a search for lower electronic states, and on the coarse mesh, in our DFT code, 7 runs (192 to 193 atoms): 915 to 3,279 s each on 16 vCPUs (AMD EPYC, AMD EPYC 9755, Intel Xeon).", "single points in PBEsol, RPBE, optB86b-vdW, in our DFT code, 3 runs (192 to 193 atoms): 191 to 1,529 s each on 8 vCPUs (AMD EPYC, AMD EPYC 9755, Intel Xeon).", "relaxations of a reference crystal or molecule in each functional, in our DFT code, 8 runs (1 to 36 atoms): 4 to 37 s each on 8 vCPUs (AMD EPYC).", "a search for single sites' forms with the learned potential PET-OMat-S 1.0, which only proposes structures (192 atoms): 128 s on 4 vCPUs (AMD EPYC).", "r²SCAN relaxations of one site, in our DFT code (192 atoms): 377 s on 8 vCPUs (AMD EPYC).", "a search for forms and paths with the learned potential PET-OMat-S 1.0, which only proposes structures (193 atoms): 3,584 s on 8 vCPUs (AMD EPYC).", "a stretch of the search for the lowest path, which is many r²SCAN relaxations and elastic bands, in our DFT code, 4 runs (193 atoms): 1,213 to 7,204 s each on 16 vCPUs (AMD EPYC, Intel Xeon).", "single points in HSE06, in our DFT code (193 atoms): 59 s on one H100."]}